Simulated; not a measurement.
{"title": "Diffusion of F through Ni₃Al, as an interstitial", "series": ["F in intermetallic compounds, between the sites", "Light impurities in Ni₃Al, between the sites"], "method": "Plane-wave PAW DFT in VASP 6.6.1, in a neutral periodic cell of the ideal crystal, of fixed size, with no spin–orbit coupling. The supercells have no spin, though PBEsol tested the guest's main structures for a moment. The learned potentials PET-MAD-S 1.6 and PET-OMAD-S 1.0 proposed structures and shaped the optimiser's steps, and give none of the values. r²SCAN relaxed them with quicker settings: a coarse 2×2×2 k-mesh, a smearing of 0.2 eV, a cutoff of 400 eV, and softer PAW datasets, some with fewer semicore shells. Those also gave the guest's force constants, by central differences with the host held still. Its final energies are single points at 500 eV, with the recommended or harder datasets, on a 6×6×6 mesh in the coarse mesh's density (Harris's energy), extrapolated from a smearing of 0.1 eV to none. For those each structure was given any symmetry that it had within 0.1 Å, and stretched to those datasets' lattice, which was relaxed at 800 eV. r²SCAN+rVV10, PBEsol and RPBE gave single points at those structures on the coarse mesh, stretched to each one's own lattice (for r²SCAN+rVV10 only to first order, by the pressure), and take r²SCAN's correction for the mesh and its force constants. Each relaxed its own gases and elements.", "search": "Between them the potentials found 13 forms and tried 81 paths. r²SCAN's runs on those that could matter numbered 8 for single points, 1 for relaxations and 4 for searches for saddles. Each new saddle that converged was followed down to its ends. Twenty random cases were searched again, harder and from another seed but with the same potentials. They gave no path that was over 0.02 eV (1%) lower. The guest may push out a host atom that stays near, but the crystal has no other defect. In a real film, grain boundaries are often much faster than the lattice.", "definitions": "A migration barrier is the highest saddle of the lowest path found on which the guest can travel without end in those directions, over its lowest form. Directions are on the conventional cell's three axes. The diffusivity is a lone interstitial's, from harmonic transition-state theory for each hop found, summed over the crystal's network of them. It counts only the guest's own vibrations, and leaves out the host's, tunnelling, recrossing, expansion, melting and changes of phase. The theory fails where a barrier is under a few kT, and an error of 0.1 eV is 0.75 decades at 400 °C. The activation energy and D₀ are those of the tangent to ln D against 1/kT. The permeability is the interstitials' steady flux times a film's thickness, with 1 bar of each named gas on one side and no guest on the other. It assumes a dilute solution, surfaces in equilibrium with the gases, and that no compound of the guest forms, so under a reactive gas it's only a coefficient, to be scaled down to the guest's real activity. A relaxation volume is the defect's swelling of the crystal at a fixed shape: the rise in the cell's pressure times its volume, over the bulk modulus for an even scaling of the perfect crystal. A free crystal's can differ much where the crystal is anisotropic or its atoms shift under pressure, and a small one even in sign. The strain energy is roughly what the even swelling would release, and hasn't been taken off.", "known_errors": "We found no sound measurement for this sort of guest and host, so these values are unchecked. In tests, a still finer mesh moved barriers by up to 0.04 eV (3%) in eight cases, harder datasets at 600 eV by up to 0.01 eV (1%) in six, and a self-consistent density by as much in five. The fine mesh's own correction can be 0.2 eV (about 10%), so the path that the coarse one chose may not be quite the lowest. The cell's size wasn't tested. Relaxation volumes come from the coarse mesh, and were up to 12% off for five interstitials, and probably about 20% for copper's vacancy, though one doubtful test gave 50%. A hop that seemed to lie well under the highest had only one single point, which can miss its top.", "doubts": ["With spin, r²SCAN makes this crystal ferromagnetic. These runs leave that out."], "host": {"name": "Ni₃Al", "structure": "Cu₃Au type", "space_group": "Pm-3m (221)", "r²SCAN lattice constants, Å": [3.523, 3.523, 3.523], "r²SCAN bulk modulus, under a uniform stretch with no relaxation, GPa": 203, "supercell": "108 sites, about 11 Å or more from their images", "formation energy, eV per atom": {"r²SCAN": -0.42, "r²SCAN+rVV10": -0.41, "PBEsol": -0.45, "RPBE": -0.42}, "r²SCAN mean Bader charges, e": {"Ni": -0.68, "Al": 2.03}}, "traps": "In r²SCAN, the Al vacancy binds this guest by 2.43 eV. That vacancy isn't a plain one: with the guest a host atom takes another element's site. In r²SCAN, the Ni vacancy binds this guest by 2.43 eV. With vacancies in equilibrium, r²SCAN has at most about 10^-7 of the guests as interstitials at 400 °C. So a measured diffusivity would be that much lower, unless the guest moves faster with vacancies, which wasn't calculated. Such traps lower the effective diffusivity, but not the steady permeation by interstitials.", "values": {"migration barrier in all three dimensions, eV": {"static": {"r²SCAN": 0.5, "r²SCAN+rVV10": 0.49, "PBEsol": 0.36, "RPBE": 0.37}, "with zero-point energies": {"r²SCAN": 0.46, "r²SCAN+rVV10": 0.45, "PBEsol": 0.31, "RPBE": 0.33}}, "agreement": "r²SCAN, r²SCAN+rVV10, PBEsol and RPBE put the lowest static barrier from 0.36 to 0.50 eV, a spread of 28% of r²SCAN's value.", "diffusivity": {"log₁₀ D, with D in m²/s": {"100 °C": {"r²SCAN": -13.0, "r²SCAN+rVV10": -12.9, "PBEsol": -11.3, "RPBE": -11.3}, "400 °C": {"r²SCAN": -10.1, "r²SCAN+rVV10": -10.1, "PBEsol": -9.2, "RPBE": -9.2}, "800 °C": {"r²SCAN": -8.8, "r²SCAN+rVV10": -8.8, "PBEsol": -8.3, "RPBE": -8.2}}, "activation energy at 400 °C, eV": {"r²SCAN": 0.48, "r²SCAN+rVV10": 0.47, "PBEsol": 0.33, "RPBE": 0.35}, "log₁₀ D₀ at 400 °C, with D₀ in m²/s": {"r²SCAN": -6.5, "r²SCAN+rVV10": -6.5, "PBEsol": -6.7, "RPBE": -6.5}}, "log₁₀ of the permeability, in atoms m⁻¹ s⁻¹": {"under F₂": {"100 °C": {"r²SCAN": 1.0, "r²SCAN+rVV10": 1.4, "PBEsol": -1.2, "RPBE": -1.6}, "400 °C": {"r²SCAN": 8.7, "r²SCAN+rVV10": 8.9, "PBEsol": 7.3, "RPBE": 7.2}, "800 °C": {"r²SCAN": 12.2, "r²SCAN+rVV10": 12.3, "PBEsol": 11.3, "RPBE": 11.3}}, "under HF and H₂": {"100 °C": {"r²SCAN": -36.4, "r²SCAN+rVV10": -35.9, "PBEsol": -38.3, "RPBE": -37.3}, "400 °C": {"r²SCAN": -12.2, "r²SCAN+rVV10": -12.0, "PBEsol": -13.4, "RPBE": -12.8}, "800 °C": {"r²SCAN": -1.0, "r²SCAN+rVV10": -0.8, "PBEsol": -1.8, "RPBE": -1.3}}}}, "the lowest form, in r²SCAN": {"form": "The guest lies 1.44 Å from the nearest site, which is one of Al.", "guest's nearest atoms' distances, Å": {"Al": [1.75], "Ni": [1.89, 1.89, 1.89]}, "guest's Bader charge, e": -0.83, "guest's Bader volume, Å³": 7.8, "quanta of the guest's vibrations, meV": [53, 53, 58], "relaxation volume, Å³": 14.0, "strain energy of the fixed cell, eV": 0.11, "atoms around the guest (x y z from it, Å)": "Al -1.01 -1.01 1.01; Ni 1.12 -1.03 -1.12; Ni -1.03 1.12 -1.12; Ni 1.12 1.12 1.03; Ni -2.62 -0.83 -0.96; Ni -0.83 -2.62 -0.96; Ni -2.62 0.96 0.83; Ni 0.96 -2.62 0.83; Ni 0.96 -0.83 2.62; Ni -0.83 0.96 2.62; Al -0.86 -0.86 -2.74; Al 2.74 -0.86 0.86; Al -0.86 2.74 0.86; Ni 0.93 0.93 -2.72; Ni 2.72 0.93 -0.93; Ni 0.93 2.72 -0.93"}, "the highest saddle for travel in all three dimensions, in r²SCAN": {"on a hop in which": "the guest moves 0.87 Å", "form": "The guest lies 1.76 Å from the nearest site, which is one of Ni.", "guest's nearest atoms' distances, Å": {"Al": [1.96, 1.96], "Ni": [2.02, 2.02, 2.02, 2.02]}, "guest's Bader charge, e": -0.94, "guest's Bader volume, Å³": 8.0, "quanta of the guest's vibrations across the path, meV": [37, 37], "relaxation volume, Å³": 12.7, "strain energy of the fixed cell, eV": 0.09, "atoms around the guest (x y z from it, Å)": "Al 0.00 0.00 -1.96; Al 0.00 0.00 1.96; Ni -2.02 0.00 0.00; Ni 2.02 0.00 0.00; Ni 0.00 2.02 0.00; Ni 0.00 -2.02 0.00; Ni -1.78 1.78 -1.76; Ni 1.78 1.78 -1.76; Ni -1.78 -1.78 -1.76; Ni 1.78 -1.78 -1.76; Ni -1.78 1.78 1.76; Ni 1.78 1.78 1.76; Ni -1.78 -1.78 1.76; Ni 1.78 -1.78 1.76"}, "path": {"about": "These hops can be repeated without end, with any steps between forms that differ by under 0.35 Å, which are taken to have no barrier and aren't listed. Energies here are r²SCAN's with the quicker settings, which can be 0.1 eV or more off, over form A, which is the lowest. A form with no energy wasn't fully relaxed in DFT, and its shape may be a learned potential's.", "forms": {"A": {"energy, eV": 0.0, "form": "The guest lies 1.44 Å from the nearest site, which is one of Al.", "guest's nearest atoms' distances, Å": {"Al": [1.75], "Ni": [1.89, 1.89, 1.89]}}, "B": {"energy, eV": null, "form": "The guest lies 1.33 Å from the nearest site, which is one of Al.", "guest's nearest atoms' distances, Å": {"Al": [1.75], "Ni": [2.03, 2.03, 2.04, 2.05]}}}, "hops": [{"from": "A", "to": "B", "in which": "the guest moves 1.26 Å", "top, eV": 0.37}, {"from": "B", "to": "B", "in which": "the guest moves 0.87 Å", "top, eV": 0.48}, {"from": "B", "to": "A", "in which": "the guest moves 1.26 Å", "top, eV": 0.37}]}, "run_times": ["a perfect crystal, relaxed in r²SCAN in VASP, 4 runs (1 to 4 atoms): 50 to 210 s each on 32 vCPUs (AMD EPYC, Intel Xeon).", "a perfect crystal, relaxed in PBEsol in VASP, 3 runs (1 to 4 atoms): 27 to 46 s each on 32 vCPUs (AMD EPYC, Intel Xeon).", "a perfect crystal, relaxed in RPBE in VASP, 3 runs (1 to 4 atoms): 27 to 111 s each on 32 vCPUs (AMD EPYC, Intel Xeon).", "a perfect crystal, relaxed in r²SCAN+rVV10 in VASP, 3 runs (1 to 4 atoms): 52 to 128 s each on 32 vCPUs (AMD EPYC, Intel Xeon).", "a reference gas, relaxed in r²SCAN in VASP, with its vibrations, 3 runs (2 atoms): 197 to 355 s each on 16 vCPUs (AMD EPYC, Intel Xeon).", "a reference gas, relaxed in PBEsol in VASP, with its vibrations, 3 runs (2 atoms): 142 to 195 s each on 16 vCPUs (AMD EPYC, Intel Xeon).", "a reference gas, relaxed in RPBE in VASP, with its vibrations, 3 runs (2 atoms): 90 to 153 s each on 16 vCPUs (AMD EPYC).", "a reference gas, relaxed in r²SCAN+rVV10 in VASP, with its vibrations, 3 runs (2 atoms): 550 to 829 s each on 16 vCPUs (AMD EPYC).", "single points in r²SCAN and r²SCAN+rVV10 in VASP, with Bader charges by critic2, and r²SCAN's levels on the fine mesh, 4 runs (108 to 109 atoms): 2,007 to 4,366 s each on 32 vCPUs (AMD EPYC, Intel Xeon).", "a PBEsol single point in VASP, on the coarse mesh, 4 runs (108 to 109 atoms): 553 to 818 s each on 16 vCPUs (AMD EPYC).", "a RPBE single point in VASP, on the coarse mesh, 4 runs (108 to 109 atoms): 628 to 993 s each on 16 vCPUs (AMD EPYC, Intel Xeon).", "a search for forms and paths with the learned potential PET-MAD-S 1.6, which only proposes structures (109 atoms): 2,884 s on 8 vCPUs (AMD EPYC).", "a search for forms and paths with the learned potential PET-OMAD-S 1.0, which only proposes structures (109 atoms): 394 s on 8 vCPUs (AMD EPYC).", "the choice of the next runs, with any further paths from the learned potential PET-MAD-S 1.6, 7 runs: 2 to 6 s each on 4 vCPUs (AMD EPYC, Intel Xeon).", "a r²SCAN single point in VASP, to screen a proposed structure, 8 runs (109 atoms): 631 to 1,427 s each on 16 vCPUs (AMD EPYC, Intel Xeon).", "a r²SCAN relaxation in VASP, with the guest's force constants (109 atoms): 1,791 s on 32 vCPUs (AMD EPYC).", "a r²SCAN search for a saddle in VASP, with the guest's force constants and a descent to its ends, 3 runs (109 atoms): 2,509 to 4,266 s each on 32 vCPUs (AMD EPYC, Intel Xeon).", "a r²SCAN search for a saddle in VASP, from an elastic band, with the guest's force constants and a descent to its ends (109 atoms): 6,543 s on 32 vCPUs (AMD EPYC).", "PBEsol single points in VASP, with and without spin, 2 runs (109 atoms): 2,024 to 2,518 s each on 16 vCPUs (AMD EPYC, Intel Xeon)."]}